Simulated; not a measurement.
{"property": "wetting of a surface by a metal: the energies of its first pseudomorphic layers", "metal": "Zn", "substrate": "Al(100)", "series": ["Whole layers on Al(100), by the metal", "Whole layers of Zn, by the substrate"], "slab": "The slab was cut from the bulk crystal, and its lowest 2 atoms are held. Its cell has 9 atoms.", "method": "Plane-wave PAW DFT, with a dipole correction, a 17×17 k-mesh and 0.15 eV of Gaussian smearing, from which the energies are extrapolated to none. r²SCAN+rVV10 (cutoff 450 eV) chose the structures. PBEsol (420 eV), rev-vdW-DF2 (420 eV) and RPBE (420 eV) relaxed those again wherever they give a value, with no wider search. Each of these has its own lattice constant. In the DFT code each final energy had a search for lower electronic states with collinear spins, which doesn't try every magnetic order. There is no spin–orbit, zero-point or thermal term, and no vibrations were calculated. The free atom is in each method's lowest state, which needn't be the real atom's.", "search": "Each layer has one atom in the face's smallest cell. It was relaxed from each deep hollow of the best stack so far. Each method then relaxed the best again from a shifted start with no symmetry, while the other places may be saddles. The buried layer began as the first, with its atom and the substrate's top one swapped. The face's smallest cell allows nothing with a longer period, such as a slightly denser or looser layer, a dislocation, a ripple, or an alloy or antiferromagnetic order within a layer, any of which could lie lower. The clean face is unreconstructed too, which favours wetting where the real one reconstructs.", "definitions": "A layer's energy is the best stack's with it less the best without it, for each atom, over the unstrained bulk metal. If the first is negative, a whole layer is lower than large islands on this bare surface, so the metal wets it in equilibrium. If it's positive, this pseudomorphic layer alone doesn't wet.", "known_errors": "This method missed our own mark against measurements. In r²SCAN+rVV10 the first layer's sign gave the observed growth in 29 of 35 pairs, and wrongly said 'wets' in 1 and 'does not wet' in 5, while guessing that metals alone are wetted gets 29. Most of the latter misses are cobalt's. Real growth needn't be in equilibrium, and no nitride or carbide was among those pairs. On twelve of their own faces, metals' layers, which should be zero, were within 0.04 eV of it (about 1% of their cohesive energies). The smallest cell can hold a layer that isn't stable. Growing a stack layer by layer can miss a lower one. ", "layers'_energies_over_the_bulk_metal_eV": {"layer 1": {"r²SCAN+rVV10": 0.06, "PBEsol": 0.02, "rev-vdW-DF2": 0.0, "RPBE": -0.08}, "layer 2": {"r²SCAN+rVV10": 0.06, "PBEsol": 0.06, "rev-vdW-DF2": 0.05, "RPBE": 0.05}, "layer 3": {"r²SCAN+rVV10": 0.02, "PBEsol": 0.02, "rev-vdW-DF2": 0.02, "RPBE": 0.02}}, "agreement_on_the_sign": {"layer 1": "the methods disagree", "layer 2": "all 4 methods agree", "layer 3": "too close to tell, as a value is within 0.04 eV of zero"}, "first_layer's_change_of_the_surface_energy_J_per_m2": {"r²SCAN+rVV10": 0.11, "PBEsol": 0.04, "rev-vdW-DF2": -0.01, "RPBE": -0.15}, "first_layer's_binding_against_free_atoms_eV": {"r²SCAN+rVV10": 1.63, "PBEsol": 1.56, "rev-vdW-DF2": 1.11, "RPBE": 0.82}, "first_layer_buried_under_the_substrate's_top_layer_over_lying_on_it_eV": {"r²SCAN+rVV10": 0.04, "PBEsol": 0.03, "rev-vdW-DF2": 0.05, "RPBE": 0.13}, "free_atom's_unpaired_electrons": {"r²SCAN+rVV10": 0.0, "PBEsol": 0.0, "rev-vdW-DF2": 0.0, "RPBE": 0.0}, "bulk_metal_cohesive_energy_eV": {"r²SCAN+rVV10": 1.69, "PBEsol": 1.58, "rev-vdW-DF2": 1.1, "RPBE": 0.74}, "in_r²SCAN+rVV10": {"surface_cell_ang": [[2.821, 0.0], [0.0, 2.821]], "bulk_metal": "hcp, with a = 2.594 Å and c = 4.880 Å", "principal_strains_of_the_layers_percent": {"against fcc (100) at the same volume per atom": [3.7, 3.7]}, "clean_slab": {"work_function_eV": 4.38}, "with 1 layer": {"neighbours_beneath_from_the_first_layer_up": ["4 Al at 2.74 Å, and straight above Al at a depth of 3.90 Å"], "Hirshfeld_moments_from_the_first_layer_up_muB": [0.0], "work_function_eV": 4.45, "atoms_ang": ["Al 0.000 0.000 2.000", "Al 1.410 1.410 3.995", "Al 0.000 0.000 5.991", "Al 1.410 1.410 7.974", "Al 0.000 0.000 9.959", "Al 1.410 1.410 11.948", "Al 0.000 0.000 13.934", "Al 1.410 1.410 15.918", "Al 0.000 0.000 17.938", "Zn 1.410 1.410 19.815"]}, "with 2 layers": {"neighbours_beneath_from_the_first_layer_up": ["4 Al at 2.74 Å, and straight above Al at a depth of 3.90 Å", "4 Zn at 2.67 Å, and straight above Al at a depth of 3.66 Å"], "Hirshfeld_moments_from_the_first_layer_up_muB": [0.0, 0.0], "work_function_eV": 4.4, "atoms_ang": ["Al 0.000 0.000 2.000", "Al 1.410 1.410 3.995", "Al 0.000 0.000 5.997", "Al 1.410 1.410 7.981", "Al 0.000 0.000 9.969", "Al 1.410 1.410 11.966", "Al 0.000 0.000 13.953", "Al 1.410 1.410 15.942", "Al 0.000 0.000 17.956", "Zn 1.410 1.410 19.838", "Zn 2.821 2.821 21.617"]}, "with 3 layers": {"neighbours_beneath_from_the_first_layer_up": ["4 Al at 2.76 Å, and straight above Al at a depth of 3.91 Å", "4 Zn at 2.68 Å, and straight above Al at a depth of 3.70 Å", "4 Zn at 2.66 Å, and straight above Zn at a depth of 3.55 Å"], "Hirshfeld_moments_from_the_first_layer_up_muB": [0.0, 0.0, 0.0], "work_function_eV": 4.33, "atoms_ang": ["Al 0.000 0.000 2.000", "Al 1.410 1.410 3.995", "Al 0.000 0.000 5.992", "Al 1.410 1.410 7.978", "Al 0.000 0.000 9.964", "Al 1.410 1.410 11.953", "Al 0.000 0.000 13.941", "Al 1.410 1.410 15.922", "Al 0.000 0.000 17.926", "Zn 1.410 1.410 19.832", "Zn 2.821 2.821 21.623", "Zn 4.232 4.232 23.381"]}, "with the buried layer": {"top_atoms_ang": ["Al 0.000 0.000 13.926", "Al 1.410 1.410 15.930", "Zn 0.000 0.000 17.843", "Al 1.410 1.410 19.797"]}}, "run_times": ["r²SCAN+rVV10 relaxation of a bulk metal in the DFT code, 2 runs (1 to 2 atoms): 7 to 10 s each on 8 vCPUs (AMD EPYC).", "r²SCAN+rVV10 relaxation of a clean slab (9 atoms): 28 s on 16 vCPUs (AMD EPYC).", "r²SCAN+rVV10 relaxation of whole layers, with the search for lower states, in the DFT code, 6 runs (10 to 12 atoms): 44 to 110 s each on 8 vCPUs (AMD EPYC).", "r²SCAN+rVV10 relaxation of whole layers from a shifted start, with no symmetry, in the DFT code, 8 runs (10 to 12 atoms): 37 to 66 s each on 8 vCPUs (AMD EPYC).", "PBEsol relaxation of a bulk metal in the DFT code, 2 runs (1 to 2 atoms): 5 to 8 s each on 8 vCPUs (AMD EPYC).", "PBEsol relaxation of a clean slab (9 atoms): 7 s on 16 vCPUs (AMD EPYC).", "PBEsol relaxation of whole layers, with the search for lower states, in the DFT code, 4 runs (10 to 12 atoms): 31 to 57 s each on 8 vCPUs (AMD EPYC).", "PBEsol relaxation of whole layers from a shifted start, with no symmetry, in the DFT code, 4 runs (10 to 12 atoms): 25 to 43 s each on 8 vCPUs (AMD EPYC).", "rev-vdW-DF2 relaxation of a bulk metal in the DFT code, 2 runs (1 to 2 atoms): 6 to 12 s each on 8 vCPUs (AMD EPYC).", "rev-vdW-DF2 relaxation of a clean slab (9 atoms): 8 s on 16 vCPUs (AMD EPYC).", "rev-vdW-DF2 relaxation of whole layers, with the search for lower states, in the DFT code, 4 runs (10 to 12 atoms): 37 to 65 s each on 8 vCPUs (AMD EPYC).", "rev-vdW-DF2 relaxation of whole layers from a shifted start, with no symmetry, in the DFT code, 4 runs (10 to 12 atoms): 32 to 44 s each on 8 vCPUs (AMD EPYC).", "RPBE relaxation of a bulk metal in the DFT code, 2 runs (1 to 2 atoms): 6 to 8 s each on 8 vCPUs (AMD EPYC).", "RPBE relaxation of a clean slab (9 atoms): 6 s on 16 vCPUs (AMD EPYC).", "RPBE relaxation of whole layers, with the search for lower states, in the DFT code, 4 runs (10 to 12 atoms): 29 to 53 s each on 8 vCPUs (AMD EPYC).", "RPBE relaxation of whole layers from a shifted start, with no symmetry, in the DFT code, 4 runs (10 to 12 atoms): 32 to 51 s each on 8 vCPUs (AMD EPYC).", "r²SCAN+rVV10 single point of a clean slab, with the search for lower states, in the DFT code (9 atoms): 28 s on 16 vCPUs (AMD EPYC).", "r²SCAN+rVV10 states of a free atom in the DFT code (1 atoms): 23 s on 8 vCPUs (AMD EPYC).", "PBEsol single point of a clean slab, with the search for lower states, in the DFT code (9 atoms): 17 s on 16 vCPUs (AMD EPYC).", "PBEsol states of a free atom in the DFT code (1 atoms): 11 s on 8 vCPUs (AMD EPYC).", "rev-vdW-DF2 single point of a clean slab, with the search for lower states, in the DFT code (9 atoms): 21 s on 16 vCPUs (AMD EPYC).", "rev-vdW-DF2 states of a free atom in the DFT code (1 atoms): 14 s on 8 vCPUs (AMD EPYC).", "RPBE single point of a clean slab, with the search for lower states, in the DFT code (9 atoms): 20 s on 16 vCPUs (AMD EPYC).", "RPBE states of a free atom in the DFT code (1 atoms): 7 s on 8 vCPUs (AMD EPYC)."]}